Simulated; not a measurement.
{"series": "Single impacts of Ar on fluorinated monoclinic HfO₂(-111), with 18.3 F per nm², along the normal, aimed at a point 0.1 Å from the highest Hf atom", "what_changes": "the impact's energy", "about": "These values are gathered from the members' own records, and the series may have further members that aren't given here. A pair of members is compared in the methods that have both. The methods disagree on it if two put it in opposite orders, each by more than any stated margin, and it's otherwise too close to tell if one is within that margin. Signs are counted likewise. A percentage is null where the mean size is within the margin. Agreement between methods doesn't show that they're right.", "quantities": [{"quantity": "the share of its energy that the projectile takes away, in %", "methods_and_checks": ["Each value is from one trajectory of a neutral atom into a slab at rest, by Born–Oppenheimer dynamics in VASP in the functional that is named. It hasn't been checked against measurements. The periodic cells are small, which can change what leaves and the damage. Such cells were tested against much larger ones with Ar, on a learned potential. Where either cell lost an atom off its top, both lost as many in about 70%. The counts of broken bonds differed by 28% of their mean. Bonds are judged by distance."], "members": [{"member": "15 eV", "note": "In r²SCAN: The Ar is reflected, and keeps 2.03 eV (13.5% of its energy). Nothing else leaves within 324 fs. Once relaxed, atoms of the slab that have moved by over 1 Å: 2 F (the deepest began 0.7 Å beneath the host's top), of which 1 took a like atom's place. The furthest move is 2.65 Å. Bonds between its remaining atoms that are broken: 4 Hf–F and 2 Hf–O. New ones: 4 Hf–F and 1 Hf–O (2.17 to 2.45 Å). Its own record lists a doubt.", "r²SCAN": 13.5}, {"member": "25 eV", "note": "In r²SCAN: The Ar is reflected, and keeps 3.50 eV (14.0% of its energy). Nothing else leaves within 231 fs. Once relaxed, atoms of the slab that have moved by over 1 Å: 2 F (the deepest began 0.7 Å beneath the host's top), of which 1 took a like atom's place. The furthest move is 2.65 Å. Bonds between its remaining atoms that are broken: 4 Hf–F and 3 Hf–O. New ones: 4 Hf–F and 1 Hf–O (2.18 to 2.45 Å).", "r²SCAN": 14.0}, {"member": "35 eV", "note": "In r²SCAN: The Ar is reflected, and keeps 4.96 eV (14.2% of its energy). Nothing else leaves within 319 fs. Once relaxed, atoms of the slab that have moved by over 1 Å: 3 F (the deepest began 0.7 Å beneath the host's top), of which 1 took a like atom's place. The furthest move is 2.55 Å. Bonds between its remaining atoms that are broken: 3 Hf–F and 2 Hf–O. New ones: 5 Hf–F and 1 Hf–O (2.19 to 2.52 Å).", "r²SCAN": 14.2}, {"member": "50 eV", "note": "In r²SCAN: The Ar is reflected, and keeps 8.30 eV (16.6% of its energy). Knocked off the top: F. Once relaxed, atoms of the slab that have moved by over 1 Å: 1 O and 6 F (the deepest began 1.7 Å beneath the host's top), of which 1 took a like atom's place. The furthest move is 2.60 Å. Bonds between its remaining atoms that are broken: 5 Hf–F and 2 Hf–O. New ones: 5 Hf–F and 1 Hf–O (2.11 to 2.55 Å). Its own record lists a doubt.", "r²SCAN": 16.6}, {"member": "75 eV", "note": "In r²SCAN: The Ar is reflected, and keeps 17.08 eV (22.8% of its energy). Knocked off the top: F. Once relaxed, atoms of the slab that have moved by over 1 Å: 4 F (the deepest began 0.7 Å beneath the host's top), of which 2 took a like atom's place. The furthest move is 2.60 Å. Bonds between its remaining atoms that are broken: 5 Hf–F and 2 Hf–O. New ones: 6 Hf–F and 1 Hf–O (2.08 to 2.47 Å).", "r²SCAN": 22.8}]}, {"quantity": "the projectile's greatest depth beneath the host's highest atom, in Å", "methods_and_checks": ["Each value is from one trajectory of a neutral atom into a slab at rest, by Born–Oppenheimer dynamics in VASP in the functional that is named. It hasn't been checked against measurements."], "members": [{"member": "15 eV", "note": "Its own record lists a doubt.", "r²SCAN": -1.97}, {"member": "25 eV", "r²SCAN": -1.78}, {"member": "35 eV", "r²SCAN": -1.66}, {"member": "50 eV", "note": "Its own record lists a doubt.", "r²SCAN": -1.54}, {"member": "75 eV", "r²SCAN": -1.37}]}, {"quantity": "the greatest kinetic energy of any of the slab's atoms, in eV", "methods_and_checks": ["Each value is from one trajectory of a neutral atom into a slab at rest, by Born–Oppenheimer dynamics in VASP in the functional that is named. It hasn't been checked against measurements."], "members": [{"member": "15 eV", "note": "Its own record lists a doubt.", "r²SCAN": 8.23}, {"member": "25 eV", "r²SCAN": 13.78}, {"member": "35 eV", "r²SCAN": 19.2}, {"member": "50 eV", "note": "Its own record lists a doubt.", "r²SCAN": 26.96}, {"member": "75 eV", "r²SCAN": 36.66}]}, {"quantity": "the potential energy at the step with the greatest force on the projectile, in eV", "methods_and_checks": ["Single points in VASP on structures from one r²SCAN trajectory for each member, counted from the slab at rest and the projectile far away. All the methods share those structures, and what an impact leaves is partly chance, so their agreement doesn't make a jump between members a trend. No such energy has been checked against a measurement."], "members": [{"member": "15 eV", "note": "Its own record lists a doubt.", "r²SCAN": 5.47, "r²SCAN+rVV10": 5.37, "PBEsol": 5.17, "RPBE": 5.81, "HSE06": 5.46}, {"member": "25 eV", "r²SCAN": 9.07, "r²SCAN+rVV10": 8.95, "PBEsol": 8.63, "RPBE": 9.49}, {"member": "35 eV", "r²SCAN": 12.17, "r²SCAN+rVV10": 12.04, "PBEsol": 11.61, "RPBE": 12.59}, {"member": "50 eV", "note": "Its own record lists a doubt.", "r²SCAN": 16.76, "r²SCAN+rVV10": 16.62, "PBEsol": 16.0, "RPBE": 17.16}, {"member": "75 eV", "r²SCAN": 22.4, "r²SCAN+rVV10": 22.23, "PBEsol": 21.35, "RPBE": 22.68}], "agreement": {"margin": 0.2, "all methods": {"on_each_member's_sign": {"agree": 5, "disagree": 0}, "on_each_pair's_order": {"agree": 10, "disagree": 0}}, "r²SCAN+rVV10 against r²SCAN": {"on_each_member's_sign": {"agree": 5, "disagree": 0}, "on_each_pair's_order": {"agree": 10, "disagree": 0}, "mean_difference": -0.132, "mean_absolute_difference_as_percent_of_the_mean_size": 1.0, "mean_absolute_difference_in_changes_between_members_as_percent_of_their_mean_size": 0.4}, "PBEsol against r²SCAN": {"on_each_member's_sign": {"agree": 5, "disagree": 0}, "on_each_pair's_order": {"agree": 10, "disagree": 0}, "mean_difference": -0.622, "mean_absolute_difference_as_percent_of_the_mean_size": 4.7, "mean_absolute_difference_in_changes_between_members_as_percent_of_their_mean_size": 4.4}, "RPBE against r²SCAN": {"on_each_member's_sign": {"agree": 5, "disagree": 0}, "on_each_pair's_order": {"agree": 10, "disagree": 0}, "mean_difference": 0.372, "mean_absolute_difference_as_percent_of_the_mean_size": 2.8, "mean_absolute_difference_in_changes_between_members_as_percent_of_their_mean_size": 0.9}}}, {"quantity": "the lasting energy of the relaxed slab and of all that left it, in eV", "methods_and_checks": ["Single points in VASP on structures from one r²SCAN trajectory for each member, counted from the slab at rest and the projectile far away. All the methods share those structures, and what an impact leaves is partly chance, so their agreement doesn't make a jump between members a trend. No such energy has been checked against a measurement. The periodic cells are small, which can change what leaves and the damage. Such cells were tested against much larger ones with Ar, on a learned potential. Where either cell lost an atom off its top, both lost as many in about 70%. The counts of broken bonds differed by 28% of their mean. Bonds are judged by distance."], "members": [{"member": "15 eV", "note": "Its own record lists a doubt.", "r²SCAN": 1.23, "r²SCAN+rVV10": 1.25, "PBEsol": 1.23, "RPBE": 1.01}, {"member": "25 eV", "r²SCAN": 1.23, "r²SCAN+rVV10": 1.26, "PBEsol": 1.24, "RPBE": 1.0}, {"member": "35 eV", "r²SCAN": 1.87, "r²SCAN+rVV10": 1.86, "PBEsol": 1.79, "RPBE": 1.62}, {"member": "50 eV", "note": "Its own record lists a doubt.", "r²SCAN": 7.93, "r²SCAN+rVV10": 8.05, "PBEsol": 8.02, "RPBE": 7.28}, {"member": "75 eV", "r²SCAN": 7.66, "r²SCAN+rVV10": 7.77, "PBEsol": 7.79, "RPBE": 6.93}], "agreement": {"margin": 0.3, "all methods": {"on_each_member's_sign": {"agree": 5, "disagree": 0}, "on_each_pair's_order": {"agree": 8, "disagree": 0, "too_close_to_tell": 2}}, "r²SCAN+rVV10 against r²SCAN": {"on_each_member's_sign": {"agree": 5, "disagree": 0}, "on_each_pair's_order": {"agree": 8, "disagree": 0, "too_close_to_tell": 2}, "mean_difference": 0.054, "mean_absolute_difference_as_percent_of_the_mean_size": 1.5, "mean_absolute_difference_in_changes_between_members_as_percent_of_their_mean_size": 1.8}, "PBEsol against r²SCAN": {"on_each_member's_sign": {"agree": 5, "disagree": 0}, "on_each_pair's_order": {"agree": 8, "disagree": 0, "too_close_to_tell": 2}, "mean_difference": 0.03, "mean_absolute_difference_as_percent_of_the_mean_size": 1.6, "mean_absolute_difference_in_changes_between_members_as_percent_of_their_mean_size": 2.6}, "RPBE against r²SCAN": {"on_each_member's_sign": {"agree": 5, "disagree": 0}, "on_each_pair's_order": {"agree": 8, "disagree": 0, "too_close_to_tell": 2}, "mean_difference": -0.416, "mean_absolute_difference_as_percent_of_the_mean_size": 10.4, "mean_absolute_difference_in_changes_between_members_as_percent_of_their_mean_size": 7.3}}}]}